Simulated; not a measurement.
{"title": "Diffusion of Cu through TiC, as an interstitial", "series": ["Cu in conducting carbides, between the sites", "Guests in TiC, between the sites"], "method": "Plane-wave PAW DFT in our DFT code, in a neutral periodic cell of the ideal crystal, of fixed size, at 0 K, with no zero-point energy or spin–orbit coupling. The learned potential PET-OMat-S 1.0 proposed starting structures, and gives none of the values. r²SCAN relaxed them with quicker settings: a 2×2×2 k-mesh, a smearing of 0.2 eV, coarser grids, larger cores for a host's late metals, and plane waves that fade out around 390 eV. r²SCAN's energies are single points at those structures, on a 6×6×6 mesh (interpolated from a coarser one) with that cutoff at 450 eV and a search for lower electronic and magnetic states, and are extrapolated from a smearing of 0.1 eV to none. PBEsol, RPBE and optB86b-vdW gave single points on the coarse mesh, with spin only where r²SCAN has moments and with those structures stretched to each one's own lattice, and take r²SCAN's correction for the mesh. HSE06 did likewise at r²SCAN's lattice, for r²SCAN's lowest form and highest saddle alone, though a hybrid on so coarse a mesh is unreliable in a conductor.", "search": "The potential found 10 forms and tried 71 paths between them. r²SCAN then made 12 relaxations, screened the saddles that could matter by single points, and made 1 climbing-image elastic band, from bent starts. No saddle's vibrations were calculated. The search lets the guest push out a host atom that stays near, but adds no other defect to the ideal crystal. This is diffusion through the perfect lattice, while in a real film grain boundaries are often much faster.", "definitions": "The migration barrier is the highest saddle of the lowest path found on which the guest can travel without end, over the defect's lowest form. The highest saddle over the guest's own element is the solution energy plus the barrier. The guest comes from face-centred cubic Cu. The host's formation energy takes its carbon from diamond. A relaxation volume is by how much the defect would swell a free crystal, and directions are on the conventional cell's three axes.", "known_errors": "Interstitials' barriers in compounds haven't been checked against measurements. In tests, a final mesh 1.6 times as dense moved 9 barriers by 0.01 eV on average (0.4% of their size, and 0.03 eV at most), and 21 vacancies' formation energies by 0.03 eV on average (1.4% of their size, and 0.13 eV at most). Cells of twice the size moved 14 barriers by 0.09 eV on average (3.0% of their size, and 0.39 eV at most), and 12 vacancies' formation energies by 0.07 eV on average (2.3% of their size, and 0.29 eV at most). VASP in our DFT code's place moved 7 barriers by 0.01 eV on average (0.3% of their size, and 0.02 eV at most), and 4 vacancies' formation energies by 0.01 eV on average (0.3% of their size, and 0.02 eV at most). The search can miss a lower path or form. Of 53 routes that a test searched again, twice as hard and with other potentials, 4 ended with a saddle or a resting form over 0.1 eV lower, and 2 with one that much higher, by up to 23% of the barrier. ", "host": {"name": "TiC", "structure": "rock salt", "space_group": "Fm-3m (225)", "r²SCAN lattice constants, Å": [4.328, 4.328, 4.328], "r²SCAN bulk modulus, GPa": 263, "supercell": "128 sites, at least 12.24 Å from their images", "formation energy, eV per atom": {"r²SCAN": -1.04, "PBEsol": -0.93, "RPBE": -0.88, "optB86b-vdW": -0.97}, "r²SCAN mean Bader charges, e": {"Ti": 1.79, "C": -1.79}, "r²SCAN chemical potentials, in eV from the pure elements'": {"Ti-rich (where C vacancies cost nothing)": {"Ti": -1.29, "C": -0.8}, "C-rich": {"Ti": -2.09, "C": 0.0}}}, "values": {"migration barrier, eV": {"r²SCAN": 1.75, "PBEsol": 2.24, "RPBE": 2.08, "optB86b-vdW": 2.02, "HSE06": 2.11}, "solution energy, eV": {"r²SCAN": 5.72, "PBEsol": 5.37, "RPBE": 5.29, "optB86b-vdW": 5.52}, "highest saddle over the guest's own element, eV": {"r²SCAN": 7.47, "PBEsol": 7.61, "RPBE": 7.37, "optB86b-vdW": 7.54}, "directions": "That barrier is for travel in all three dimensions.", "with the guest never resting on a host atom's site": {"lowest such form over the lowest of all, eV": {"r²SCAN": 0.06, "PBEsol": 0.59, "RPBE": 0.53, "optB86b-vdW": 0.44}, "migration barrier from that form, eV": {"r²SCAN": 1.69, "PBEsol": 1.65, "RPBE": 1.55, "optB86b-vdW": 1.58}}, "agreement": "r²SCAN, PBEsol, RPBE and optB86b-vdW put the migration barrier from 1.75 to 2.24 eV, a spread of 28% of r²SCAN's value."}, "rates": {"about": "Each is log₁₀ of a rate in s⁻¹, as ν exp(−E/kT) with that functional's energy. ν is 5.2 THz, the frequency in a sine-shaped well of the limiting hop's r²SCAN height, length and mass. That leaves out the entropy and the number of equivalent hops, which can add two or more decades, and an error of 0.1 eV is 0.75 decades at 400 °C.", "one interstitial's passages over the highest saddle": {"100 °C": {"r²SCAN": -11.0, "PBEsol": -17.6, "RPBE": -15.4, "optB86b-vdW": -14.6}, "400 °C": {"r²SCAN": -0.4, "PBEsol": -4.1, "RPBE": -2.8, "optB86b-vdW": -2.4}, "800 °C": {"r²SCAN": 4.5, "PBEsol": 2.2, "RPBE": 3.0, "optB86b-vdW": 3.2}}}, "the lowest form, in r²SCAN": {"form": "The guest is on a site of C, 0.07 Å from its centre. An atom of C (2.0 Å from the guest) lies off the sites, 1.48 Å from an atom of C.", "guest's nearest atoms' distances, Å": {"C": [1.99], "Ti": [2.36, 2.37, 2.38, 2.38, 2.41, 2.43]}, "guest's Bader charge, e": -0.49, "guest's Bader volume, Å³": 13.1, "guest's moment, μB": 0.0, "relaxation volume, Å³": 16.4, "atoms around the guest (x y z from it, Å)": "C 1.01 -1.39 -1.00; Ti -2.36 0.08 0.02; Ti -0.01 0.07 2.37; Ti 0.04 0.13 -2.37; Ti 2.38 0.13 -0.03; Ti 0.01 2.41 0.00; Ti -0.20 -2.41 0.21; C 0.14 -2.05 -2.01; C 2.02 -2.05 -0.13; C -2.13 0.07 -2.15; C 2.15 0.07 2.14; C -2.21 -2.11 0.02; C -0.01 -2.11 2.22; C -2.16 0.07 2.17; C -2.17 2.24 0.00; C 0.01 2.24 -2.17; C 0.00 2.24 2.17; C 2.17 2.23 -0.01; C 2.26 0.12 -2.25"}, "the highest saddle, in r²SCAN": {"on a hop in which": "the guest moves 2.16 Å", "guest's nearest atoms' distances, Å": {"C": [1.8, 1.8], "Ti": [2.05, 2.05]}, "guest's Bader charge, e": 0.12, "guest's Bader volume, Å³": 9.2, "guest's moment, μB": 0.0, "relaxation volume, Å³": 18.4, "atoms around the guest (x y z from it, Å)": "C 1.27 0.00 -1.27; C -1.27 0.00 1.27; Ti -1.45 0.00 -1.45; Ti 1.45 0.00 1.46; Ti 1.10 -2.12 -1.10; Ti 1.10 2.12 -1.10; Ti -1.11 -2.12 1.11; Ti -1.10 2.12 1.11; C -1.12 -2.13 -1.12; C 1.12 2.13 1.13; C -1.13 2.13 -1.12; C 1.12 -2.13 1.13; Ti 1.10 0.00 -3.31; Ti 3.31 0.00 -1.10; Ti -3.31 0.00 1.11; Ti -1.10 0.00 3.31"}, "path": {"about": "Energies here are r²SCAN's with the quicker settings, over form A, which is the lowest with the final ones. These hops can be repeated without end, and each round advances the guest by 2.16 Å along [1 0 0] on average.", "forms": {"A": {"energy, eV": 0.0, "form": "The guest is on a site of C, 0.07 Å from its centre. An atom of C (2.0 Å from the guest) lies off the sites, 1.48 Å from an atom of C."}, "B": {"energy, eV": 0.06, "form": "The guest lies off the sites, 1.87 Å from the nearest."}}, "hops": [{"from": "B", "to": "B", "in which": "the guest moves 2.16 Å", "top, eV": 1.74}]}, "run_times": ["r²SCAN relaxation of the perfect supercell, in our DFT code (128 atoms): 61 s on 16 vCPUs (AMD EPYC).", "r²SCAN single points at the full cutoff, on the fine mesh with a search for lower electronic states, and on the coarse mesh, in our DFT code, 4 runs (128 to 129 atoms): 269 to 537 s each on 32 vCPUs (AMD EPYC).", "single points in PBEsol, RPBE, optB86b-vdW, in our DFT code, 2 runs (128 to 129 atoms): 108 to 315 s each on 8 vCPUs (AMD EPYC).", "relaxations of a reference crystal or molecule in each functional, in our DFT code, 8 runs (1 to 8 atoms): 5 to 13 s each on 8 vCPUs (AMD EPYC).", "a search for forms and paths with the learned potential PET-OMat-S 1.0, which only proposes structures (129 atoms): 1,215 s on 8 vCPUs (AMD EPYC).", "a stretch of the search for the lowest path, which is many r²SCAN relaxations and elastic bands, in our DFT code (129 atoms): 649 s on 16 vCPUs (AMD EPYC).", "single points in HSE06, in our DFT code (129 atoms): 42 s on one H200."]}